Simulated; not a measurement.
{"subject": "Diffusion of P in place of Cu, with one Cu vacancy, along the Σ5 (310)[001] symmetric tilt boundary of CuAl2 (θ phase)", "series": ["Vacancies, alone or with a guest, diffusing along the Σ5 (310)[001] symmetric tilt boundary of CuAl2 (θ phase), in which the moving element changes", "Diffusion of P in place of Cu, with one Cu vacancy, along grain boundaries of CuAl2 (θ phase), in which the boundary changes"], "method": "Plane-wave PAW r²SCAN, at a cutoff of 450 eV, with no spin–orbit coupling, zero-point energy, tunnelling or entropy. The periodic cell has 168 sites and one defect, 9.6 Å from its images. Its size is fixed, as are the atoms at its second boundary, 13.4 Å away. The perfect crystal's cell has 96 sites, and meshes that are about as dense. A learned potential proposed the defect's forms and the hops between them, some of several atoms at once, within about 4.5 Å of the boundary. An optimiser of ours then relaxed on r²SCAN's forces the forms that might be lowest, and the forms and saddles of the lowest routes, aiming at 0.03 eV/Å, on 4 k-points and with a Gaussian smearing of 0.25 eV. Those runs had no spin. It passed by those of the host's hops that the potential, corrected by the case's DFT results, put about 0.3 eV or more under their route's top. Hops in which atoms pass from site to site in a ring round the cell, or that take an antisite about half its width from the rest of the defect, were left out. Each relaxed hop was traced from end to end, in steps that move no atom by more than about 1 Å, so a short one may have no points but its ends and its top. No frequencies were calculated. Each energy is a single point on 23 k-points, with a search for lower electronic states, extrapolated from a smearing of 0.15 eV. There the program solves a few k-points and interpolates to the rest, and the search's trials take a coarser mesh. The other methods are such single points on r²SCAN's deciding structures, on 23 k-points, scaled to their own volume of CuAl2: PBEsol (360 eV, lengths × 1.0011) and RPBE (360 eV, lengths × 1.0199). Lengths, charges and moments are r²SCAN's. A route is a chain of hops that carries P on without end, at least partly along the named direction, and its migration barrier is its highest point over that defect's lowest form. A guest and its vacancy or extra atom travel together, within about half the cell's width, so routes on which they part are left out. Of the host's atoms only Cu was sent from site to site, so forms and routes with antisites weren't sought, though any that turned up count. They could raise or lower the barrier. Each migration barrier counts from the lowest state in its own cell, so where the boundary binds the mover it can have a higher one than the crystal and still carry more.", "known_errors": "In random cases without a gap, a second search, twice as hard and on another potential, changed the easiest direction's value by 0.03 eV on average (2% of the mean value), and by over 0.1 eV in 4 of 32, and the other direction's by 0.02 eV on average (1% of the mean value), and by over 0.1 eV in 3 of 32. In tests, mostly of metals' grain boundaries, a new search in a cell of about twice the area changed the easiest direction's value by 0.15 eV on average (8% of the mean value), and by over 0.1 eV in 7 of 12, and the other direction's by 0.13 eV on average (6% of the mean value), and by over 0.1 eV in 3 of 11. One ordered boundary or interface at 0 K isn't a real one, which is more disordered and has many routes. ", "lab_check": "Too few measurements could be compared to pass or fail our migration barriers in conducting compounds. The mean error of r²SCAN was 1.56 eV for 3 loosely measured activation energies of guests in films of TiN (205% of their size, with all of ours too high). Such measurements disagree widely, and a film may have open gaps between its grains.", "clean_boundary": {"method": "r²SCAN", "crystal": "θ phase", "sigma": 5, "disorientation_deg": 36.87, "energy_J_m2": 0.273, "excess_volume_A": 0.07, "work_of_separation_J_m2": 2.49, "roomiest_hole_radius_A": 1.96, "roomiest_hole_radius_in_the_bulk_A": 1.85, "repeat_in_coincidence_cells": 1, "found_by": "A search of 829 trials on interatomic potentials, ranked by the learned PET-MAD, varied the grains' slide, the boundary's number of atoms and its repeat, at the crystal's composition. r²SCAN relaxed the lowest candidates, and this is the lowest of those that ended soundly, or the simplest that ties with it."}, "doubts": ["At the boundary a lone Cu vacancy's lowest route passes through antisites in r²SCAN. Those weren't sought systematically beside the guest, so the guest's barrier may be too high, and its values don't compare with that vacancy's.", "Some of these results are doubtful; see the notes after them."], "in_the_perfect_crystal": [{"defect": "P in place of Cu, with one Cu vacancy", "searched": {"PET-MAD": {"starts": 111, "forms": 34, "paths": 365}, "r²SCAN": {"forms": 6, "paths": 5, "further_tops_looked_at": 1}}, "forms": [{"form": "A", "P": {"neighbours_A": {"Cu": [2.41], "Al": [2.54, 2.54, 2.55, 2.55, 2.75, 2.76, 2.76, 2.76]}, "next_atom_beyond_those_A": 4.07, "Voronoi_volume_A3": 14.7, "from_the_nearest_Cu_site_A": 0.17, "Bader_charge_e": -2.26}, "emptiest_Cu_site_before_it_was_emptied": {"neighbours_A": {"Cu": [2.4, 2.4], "Al": [2.56, 2.56, 2.56, 2.56, 2.56, 2.56, 2.56, 2.56]}, "next_atom_beyond_those_A": 4.24, "Voronoi_volume_A3": 12.1}, "nearest_atom_to_that_site_now_A": 2.23, "P_to_that_A": 2.23, "over_the_lowest_form_eV": {"r²SCAN": 0.0}}, {"form": "B", "P": {"neighbours_A": {"Cu": [2.37], "Al": [2.44, 2.48, 2.61, 2.61, 2.71]}, "next_atom_beyond_those_A": 3.0, "Voronoi_volume_A3": 16.3, "from_the_nearest_Cu_site_A": 1.97}, "antisites": ["Al on Cu, 4.2 Å from the empty site"], "atoms_between_sites": ["P"], "element_of_the_empty_site": "Cu", "emptiest_Cu_site_before_it_was_emptied": {"neighbours_A": {"Cu": [2.4, 2.4], "Al": [2.56, 2.56, 2.56, 2.56, 2.56, 2.56, 2.56, 2.56]}, "next_atom_beyond_those_A": 4.24, "Voronoi_volume_A3": 12.1}, "nearest_atom_to_that_site_now_A": 0.31, "P_to_that_A": 2.92, "host_atoms_well_off_their_sites": 1, "over_the_lowest_form_eV": {"r²SCAN": 0.0}}, {"form": "C", "P": {"neighbours_A": {"Cu": [2.36, 2.37], "Al": [2.63, 2.63, 2.64, 2.65, 2.67, 2.67, 2.68, 2.72]}, "next_atom_beyond_those_A": 4.21, "Voronoi_volume_A3": 13.3, "from_the_nearest_Cu_site_A": 0.04, "Bader_charge_e": -2.1}, "emptiest_Cu_site_before_it_was_emptied": {"neighbours_A": {"Cu": [2.4, 2.4], "Al": [2.56, 2.56, 2.56, 2.56, 2.56, 2.56, 2.56, 2.56]}, "next_atom_beyond_those_A": 4.24, "Voronoi_volume_A3": 12.1}, "nearest_atom_to_that_site_now_A": 2.31, "P_to_that_A": 4.83, "over_the_lowest_form_eV": {"r²SCAN": 0.27}}, {"form": "D", "P": {"neighbours_A": {"Cu": [2.36, 2.36], "Al": [2.62, 2.62, 2.64, 2.64, 2.66, 2.66, 2.71, 2.71]}, "next_atom_beyond_those_A": 4.2, "Voronoi_volume_A3": 13.2, "from_the_nearest_Cu_site_A": 0.06, "Bader_charge_e": -2.11}, "emptiest_Cu_site_before_it_was_emptied": {"neighbours_A": {"Cu": [2.4, 2.4], "Al": [2.56, 2.56, 2.56, 2.56, 2.56, 2.56, 2.56, 2.56]}, "next_atom_beyond_those_A": 4.24, "Voronoi_volume_A3": 12.1}, "nearest_atom_to_that_site_now_A": 2.36, "P_to_that_A": 4.3, "over_the_lowest_form_eV": {"r²SCAN": 0.28}}], "main_hops": [{"hop": 1, "between_forms": ["B", "D"], "atoms_that_move_A": [["Al", 2.11], ["P", 2.01]], "P_at_the_top": {"neighbours_A": {"Cu": [2.3, 2.49], "Al": [2.49, 2.5, 2.53, 2.64, 2.66]}, "next_atom_beyond_those_A": 3.09, "Voronoi_volume_A3": 14.8}, "top_over_its_two_ends_eV": {"r²SCAN": [0.85, 0.57]}, "top_over_the_lowest_form_eV": {"r²SCAN": 0.85}}, {"hop": 2, "between_forms": ["C", "D"], "atoms_that_move_A": [["Cu", 2.31]], "Cu_at_the_top": {"neighbours_A": {"Al": [2.4, 2.4, 2.42, 2.43]}, "next_atom_beyond_those_A": 3.03, "Voronoi_volume_A3": 15.6}, "top_over_its_two_ends_eV": {"r²SCAN": [0.9, 0.89]}, "top_over_the_lowest_form_eV": {"r²SCAN": 1.17}}], "lowest_route_in_any_direction": {"hops_in_a_repeat": 8, "repeat_A": 4.8, "highest_hop": 2, "migration_barrier_eV": {"r²SCAN": 1.17, "PBEsol": 1.06, "RPBE": 0.95}}}], "at_the_boundary": [{"defect": "P in place of Cu, with one Cu vacancy", "searched": {"PET-MAD": {"starts": 494, "forms": 311, "paths": 813}, "r²SCAN": {"forms": 50, "paths": 30, "further_tops_looked_at": 36}}, "forms": [{"form": "A", "P": {"height_A": 1.55, "neighbours_A": {"Al": [2.45, 2.55, 2.55, 2.57, 2.63, 2.69]}, "next_atom_beyond_those_A": 3.09, "Voronoi_volume_A3": 16.7, "from_the_nearest_Cu_site_A": 1.28}, "emptiest_Cu_site_before_it_was_emptied": {"height_A": 1.99, "neighbours_A": {"Cu": [2.35, 2.45], "Al": [2.38, 2.52, 2.53, 2.54, 2.54, 2.56, 2.67, 2.83]}, "next_atom_beyond_those_A": 3.97, "Voronoi_volume_A3": 12.3}, "nearest_atom_to_that_site_now_A": 1.32, "P_to_that_A": 1.32, "over_the_lowest_form_eV": {"r²SCAN": 0.0}}, {"form": "B", "P": {"height_A": 1.32, "neighbours_A": {"Al": [2.35, 2.43, 2.54, 2.57, 2.57, 2.73, 2.73]}, "next_atom_beyond_those_A": 3.33, "Voronoi_volume_A3": 16.0, "from_the_nearest_Cu_site_A": 1.97}, "emptiest_Cu_site_before_it_was_emptied": {"height_A": 1.99, "neighbours_A": {"Cu": [2.35, 2.45], "Al": [2.38, 2.52, 2.53, 2.54, 2.54, 2.56, 2.67, 2.83]}, "next_atom_beyond_those_A": 3.97, "Voronoi_volume_A3": 12.3}, "nearest_atom_to_that_site_now_A": 1.99, "P_to_that_A": 1.99, "host_atoms_well_off_their_sites": 1, "over_the_lowest_form_eV": {"r²SCAN": 0.13}}, {"form": "C", "P": {"height_A": 1.97, "neighbours_A": {"Al": [2.48, 2.56, 2.58, 2.63, 2.66, 2.72, 2.83], "Cu": [2.5]}, "next_atom_beyond_those_A": 3.3, "Voronoi_volume_A3": 16.1, "from_the_nearest_Cu_site_A": 0.25}, "emptiest_Cu_site_before_it_was_emptied": {"height_A": 1.99, "neighbours_A": {"Cu": [2.35, 2.45], "Al": [2.38, 2.52, 2.53, 2.54, 2.54, 2.56, 2.67, 2.83]}, "next_atom_beyond_those_A": 3.97, "Voronoi_volume_A3": 12.3}, "nearest_atom_to_that_site_now_A": 2.08, "P_to_that_A": 2.15, "over_the_lowest_form_eV": {"r²SCAN": 0.25}}, {"form": "D", "P": {"height_A": 2.11, "neighbours_A": {"Cu": [2.31], "Al": [2.42, 2.47, 2.51, 2.58, 2.62, 2.76, 2.95]}, "next_atom_beyond_those_A": 3.43, "Voronoi_volume_A3": 14.7, "from_the_nearest_Cu_site_A": 0.25}, "emptiest_Cu_site_before_it_was_emptied": {"height_A": 1.99, "neighbours_A": {"Cu": [2.35, 2.45], "Al": [2.38, 2.52, 2.53, 2.54, 2.54, 2.56, 2.67, 2.83]}, "next_atom_beyond_those_A": 3.97, "Voronoi_volume_A3": 12.3}, "nearest_atom_to_that_site_now_A": 2.22, "P_to_that_A": 2.29, "over_the_lowest_form_eV": {"r²SCAN": 0.29}}, {"form": "E", "P": {"height_A": 2.08, "neighbours_A": {"Cu": [2.28, 2.46], "Al": [2.5, 2.55, 2.56, 2.6, 2.62, 2.69, 2.84]}, "next_atom_beyond_those_A": 3.49, "Voronoi_volume_A3": 13.7, "from_the_nearest_Cu_site_A": 0.13, "Bader_charge_e": -2.08}, "emptiest_Cu_site_before_it_was_emptied": {"height_A": 0.0, "neighbours_A": {"Cu": [2.39, 2.41], "Al": [2.53, 2.53, 2.54, 2.57, 2.57, 2.6, 2.6, 2.63]}, "next_atom_beyond_those_A": 4.19, "Voronoi_volume_A3": 12.3}, "nearest_atom_to_that_site_now_A": 2.29, "P_to_that_A": 4.15, "over_the_lowest_form_eV": {"r²SCAN": 0.8}}, {"form": "F", "P": {"height_A": 0.01, "neighbours_A": {"Cu": [2.34, 2.38], "Al": [2.63, 2.64, 2.65, 2.67, 2.69, 2.7, 2.72, 2.75]}, "next_atom_beyond_those_A": 4.0, "Voronoi_volume_A3": 13.6, "from_the_nearest_Cu_site_A": 0.05, "Bader_charge_e": -2.04}, "emptiest_Cu_site_before_it_was_emptied": {"height_A": 1.99, "neighbours_A": {"Cu": [2.35, 2.45], "Al": [2.38, 2.52, 2.53, 2.54, 2.54, 2.56, 2.67, 2.83]}, "next_atom_beyond_those_A": 3.97, "Voronoi_volume_A3": 12.3}, "nearest_atom_to_that_site_now_A": 2.09, "P_to_that_A": 4.15, "over_the_lowest_form_eV": {"r²SCAN": 0.82}}, {"form": "G", "P": {"height_A": 3.82, "neighbours_A": {"Cu": [2.35, 2.38], "Al": [2.6, 2.61, 2.63, 2.63, 2.67, 2.69, 2.69, 2.85]}, "next_atom_beyond_those_A": 4.0, "Voronoi_volume_A3": 13.4, "from_the_nearest_Cu_site_A": 0.11}, "emptiest_Cu_site_before_it_was_emptied": {"height_A": 1.99, "neighbours_A": {"Cu": [2.35, 2.45], "Al": [2.38, 2.52, 2.53, 2.54, 2.54, 2.56, 2.67, 2.83]}, "next_atom_beyond_those_A": 3.97, "Voronoi_volume_A3": 12.3}, "nearest_atom_to_that_site_now_A": 2.1, "P_to_that_A": 4.91, "over_the_lowest_form_eV": {"r²SCAN": 0.85}}, {"form": "H", "P": {"height_A": 3.97, "neighbours_A": {"Cu": [2.38], "Al": [2.49, 2.5, 2.51, 2.52, 2.77, 2.79, 2.93, 3.0]}, "next_atom_beyond_those_A": 3.53, "Voronoi_volume_A3": 15.2, "from_the_nearest_Cu_site_A": 0.34}, "emptiest_Cu_site_before_it_was_emptied": {"height_A": 3.79, "neighbours_A": {"Cu": [2.39, 2.41], "Al": [2.52, 2.55, 2.56, 2.56, 2.56, 2.57, 2.57, 2.58]}, "next_atom_beyond_those_A": 3.99, "Voronoi_volume_A3": 12.2}, "nearest_atom_to_that_site_now_A": 2.25, "P_to_that_A": 2.25, "host_atoms_well_off_their_sites": 1, "over_the_lowest_form_eV": {"r²SCAN": 1.17}}], "main_hops": [{"hop": 1, "between_forms": ["one that isn't listed", "one that isn't listed"], "atoms_that_move_A": [["Cu", 2.24]], "Cu_at_the_top": {"height_A": 1.76, "neighbours_A": {"P": [2.32], "Al": [2.42, 2.49, 2.57, 2.63, 2.77, 2.95]}, "next_atom_beyond_those_A": 2.98, "Voronoi_volume_A3": 15.5, "Bader_charge_e": -1.14}, "top_over_the_lowest_form_eV": {"r²SCAN": 1.23}}, {"hop": 2, "between_forms": ["one that isn't listed", "one that isn't listed"], "atoms_that_move_A": [["Cu", 2.2]], "Cu_at_the_top": {"height_A": 1.8, "neighbours_A": {"P": [2.33], "Al": [2.41, 2.5, 2.57, 2.65, 2.8, 2.95]}, "next_atom_beyond_those_A": 3.04, "Voronoi_volume_A3": 15.5, "Bader_charge_e": -1.11}, "top_over_the_lowest_form_eV": {"r²SCAN": 1.24}}, {"hop": 3, "between_forms": ["D", "C"], "atoms_that_move_A": [["Cu", 2.5], ["P", 2.31], ["Cu", 2.16]], "P_at_the_top": {"height_A": 1.69, "neighbours_A": {"Al": [2.45, 2.55, 2.6, 2.6, 2.61], "Cu": [2.5]}, "next_atom_beyond_those_A": 3.04, "Voronoi_volume_A3": 15.9}, "top_over_its_two_ends_eV": {"r²SCAN": [0.96, 0.99]}, "top_over_the_lowest_form_eV": {"r²SCAN": 1.25}}, {"hop": 4, "between_forms": ["one that isn't listed", "B"], "atoms_that_move_A": [["Cu", 2.6]], "Cu_at_the_top": {"height_A": 2.41, "neighbours_A": {"Al": [2.32, 2.34, 2.38, 2.42, 2.72, 2.82, 2.84, 2.93]}, "next_atom_beyond_those_A": 3.36, "Voronoi_volume_A3": 15.1}, "top_over_the_lowest_form_eV": {"r²SCAN": 1.28}}, {"hop": 5, "between_forms": ["F", "E"], "atoms_that_move_A": [["P", 4.12]], "P_at_the_top": {"height_A": 0.71, "neighbours_A": {"Al": [2.27, 2.29, 2.36, 2.58], "Cu": [2.45]}, "next_atom_beyond_those_A": 3.1, "Voronoi_volume_A3": 15.8, "Bader_charge_e": -1.99}, "top_over_its_two_ends_eV": {"r²SCAN": [1.47, 1.48]}, "top_over_the_lowest_form_eV": {"r²SCAN": 2.29}}, {"hop": 6, "between_forms": ["one that isn't listed", "one that isn't listed"], "atoms_that_move_A": [["Cu", 2.51], ["Al", 1.95], ["Al", 1.29]], "Cu_at_the_top": {"height_A": 2.52, "neighbours_A": {"P": [2.33], "Al": [2.42, 2.45, 2.54, 2.65, 2.75, 2.9]}, "next_atom_beyond_those_A": 3.18, "Voronoi_volume_A3": 16.5}, "top_over_the_lowest_form_eV": {"r²SCAN": 2.4}}, {"hop": 7, "between_forms": ["H", "G"], "atoms_that_move_A": [["Cu", 3.09]], "Cu_at_the_top": {"height_A": 2.46, "neighbours_A": {"Al": [2.23, 2.32, 2.32], "P": [2.37]}, "next_atom_beyond_those_A": 2.76, "Voronoi_volume_A3": 14.5}, "top_over_its_two_ends_eV": {"r²SCAN": [1.28, 1.6]}, "top_over_the_lowest_form_eV": {"r²SCAN": 2.45}}], "lowest_route_along_[001]": {"hops_in_a_repeat": 13, "repeat_A": {"[001]": 4.8, "[1-30]": 0.0}, "highest_hop": 4, "migration_barrier_eV": {"r²SCAN": 1.28, "PBEsol": 1.34, "RPBE": 1.02}}, "lowest_route_along_[1-30]": {"hops_in_a_repeat": 26, "repeat_A": {"[001]": 2.4, "[1-30]": 9.49}, "highest_hop": 7, "migration_barrier_eV": {"r²SCAN": 2.45, "PBEsol": 2.45, "RPBE": 2.08}}}], "result": {"in the perfect crystal": {"migration_barrier_eV": {"r²SCAN": 1.17, "PBEsol": 1.06, "RPBE": 0.95}}, "along [001]": {"migration_barrier_eV": {"r²SCAN": 1.28, "PBEsol": 1.34, "RPBE": 1.02}}, "along [1-30]": {"migration_barrier_eV": {"r²SCAN": 2.45, "PBEsol": 2.45, "RPBE": 2.08}}, "segregation_energy_eV_negative_if_bound": {"r²SCAN": -0.66, "PBEsol": -0.64, "RPBE": -0.56}, "easiest_top_over_the_lowest_state_in_the_perfect_crystal_eV": {"r²SCAN": 0.62, "PBEsol": 0.71, "RPBE": 0.45}, "easiest_direction_less_the_perfect_crystal_eV": {"r²SCAN": 0.11, "PBEsol": 0.28, "RPBE": 0.07}, "agreement": "The methods agree on the sign. In r²SCAN, PBEsol and RPBE the migration barrier is higher along the boundary. They span 0.21 eV, or 75% of the largest.", "with_the_segregation_energy_counted": {"about": "That difference plus the segregation energy is the change in the activation energy of the flux that this defect carries, while it's dilute and in equilibrium with the perfect crystal. A strongly bound one soon fills its sites, and then gains less. Another defect may carry more.", "easiest_direction_less_the_perfect_crystal_eV": {"r²SCAN": -0.55, "PBEsol": -0.36, "RPBE": -0.49}, "agreement": "The methods agree on the sign. In r²SCAN, PBEsol and RPBE that flux has a lower activation energy along the boundary. They span 0.19 eV, or 35% of the largest."}, "log10_rates": {"about": "The common logarithm of (kT/h) exp(−E/kT), per second, with that migration barrier as E. The prefactor is assumed, and entropies and correlation are left out, so it may be off by a few powers of ten. It's for a defect that is already there.", "at_100_C": {"easiest direction": {"r²SCAN": -4.4, "PBEsol": -5.2, "RPBE": -0.9, "spread": 4.3}, "perfect crystal": {"r²SCAN": -2.9, "PBEsol": -1.4, "RPBE": 0.1, "spread": 3.0}}, "at_400_C": {"easiest direction": {"r²SCAN": 3.6, "PBEsol": 3.1, "RPBE": 5.5, "spread": 2.4}, "perfect crystal": {"r²SCAN": 4.4, "PBEsol": 5.2, "RPBE": 6.0, "spread": 1.6}}}}, "structures": {"of": "P in place of Cu, with one Cu vacancy, at the boundary, relaxed in r²SCAN", "cell_A": [[9.5995, 0.0, 0.0], [-2.3999, 9.4891, 0.0], [0.0, 0.0, 26.7024]], "boundary_at_z_A": 13.35, "symbols": "Al Al Al Al Al Al Al Al Al Al Al Al Al Al Al Al Cu Cu Cu Cu Cu Cu Cu Cu Cu Cu Cu Cu Al Al Al Al Al Al Al Al Al Al Al Al Al Al Al Al Al Al Al Al Al Al Al Al Al Al Al Al Al Al Al Al Al Al Al Al Al Al Al Al Al Al Al Al Al Al Al Al Al Al Al Al Al Al Al Al Al Al Al Al Al Al Al Al Al Al Al Al Al Al Al Al Al Al Al Al Al Al Al Al Al Al Al Al Al Al Al Al Al Al Al Al Al Al Al Al Cu Cu Cu Cu Cu Cu Cu Cu Cu Cu Cu Cu Cu Cu Cu Cu Cu Cu Cu Cu Cu Cu Cu Cu Cu Cu Cu Cu Cu Cu Cu Cu Cu Cu Cu Cu Cu Cu Cu Cu Cu Cu P", "lowest_form_A": [[4.8, 6.38, 0.0], [4.8, 3.39, 0.0], [2.4, 5.23, 0.0], [2.4, 8.3, 0.0], [4.8, 8.8, 1.51], [2.4, 2.55, 1.64], [2.4, 2.55, 25.06], [4.8, 8.8, 25.19], [9.6, 6.38, 0.0], [9.6, 3.39, 0.0], [7.2, 5.23, 0.0], [7.2, 8.3, 0.0], [9.6, 8.8, 1.51], [7.2, 2.55, 1.64], [7.2, 2.55, 25.06], [9.6, 8.8, 25.19], [1.2, 1.06, 0.0], [3.6, 1.06, 0.0], [5.97, 4.74, 1.99], [3.63, 4.74, 1.99], [3.63, 4.74, 24.72], [5.97, 4.74, 24.72], [6.0, 1.06, 0.0], [8.4, 1.06, 0.0], [10.77, 4.74, 1.99], [8.43, 4.74, 1.99], [8.43, 4.74, 24.72], [10.77, 4.74, 24.72], [4.8, 0.74, 2.25], [2.4, 6.95, 2.28], [4.8, 3.12, 3.54], [4.8, 6.3, 3.62], [2.4, 1.32, 4.1], [2.4, 4.5, 4.22], [2.39, 6.94, 5.39], [4.8, 0.59, 5.48], [4.79, 5.08, 6.02], [4.79, 8.28, 6.04], [2.39, 1.19, 7.32], [2.38, 4.45, 7.37], [2.39, 8.88, 7.9], [4.81, 2.54, 8.01], [4.8, 5.01, 9.17], [4.8, 8.18, 9.27], [2.4, 3.16, 9.68], [2.38, 6.25, 9.85], [4.81, 2.59, 11.04], [2.39, 8.66, 11.09], [4.83, 6.95, 11.7], [2.39, 0.67, 11.83], [2.4, 2.91, 13.9], [2.39, 6.28, 13.63], [4.54, 4.44, 13.15], [4.73, 1.2, 13.32], [2.38, 0.49, 14.96], [4.85, 6.96, 14.97], [2.42, 8.75, 15.59], [4.79, 2.54, 15.6], [2.38, 6.37, 16.86], [2.38, 3.18, 16.97], [4.79, 8.18, 17.42], [4.8, 4.99, 17.52], [4.79, 2.56, 18.71], [2.39, 8.88, 18.81], [2.39, 4.4, 19.34], [2.39, 1.19, 19.41], [4.79, 8.28, 20.63], [4.79, 5.08, 20.68], [4.8, 0.59, 21.23], [2.39, 6.93, 21.31], [2.4, 4.5, 22.48], [2.4, 1.31, 22.62], [4.8, 6.3, 23.07], [4.8, 3.12, 23.18], [2.4, 6.95, 24.43], [4.8, 0.73, 24.45], [9.6, 0.74, 2.25], [7.2, 6.95, 2.28], [9.6, 3.12, 3.53], [9.6, 6.31, 3.62], [7.2, 1.32, 4.08], [7.2, 4.5, 4.22], [7.19, 6.93, 5.37], [9.59, 0.61, 5.46], [9.59, 5.09, 6.02], [9.59, 8.3, 6.06], [7.2, 1.18, 7.3], [7.19, 4.42, 7.36], [7.18, 8.9, 7.89], [9.57, 2.57, 7.99], [9.56, 5.02, 9.16], [9.57, 8.18, 9.27], [7.18, 3.2, 9.73], [7.18, 6.39, 9.83], [9.58, 2.61, 11.02], [7.17, 8.76, 11.09], [9.54, 6.93, 11.7], [7.18, 0.77, 11.85], [7.16, 3.26, 13.26], [7.18, 6.15, 13.31], [9.81, 4.38, 13.15], [9.63, 1.24, 13.31], [7.18, 0.77, 14.83], [9.52, 6.94, 14.98], [7.14, 8.76, 15.6], [9.58, 2.54, 15.61], [7.18, 6.34, 16.82], [7.18, 3.21, 16.92], [9.58, 8.17, 17.42], [9.56, 4.99, 17.52], [9.58, 2.56, 18.72], [7.18, 8.88, 18.81], [7.19, 4.4, 19.33], [7.19, 1.2, 19.39], [9.59, 8.27, 20.64], [9.58, 5.07, 20.69], [9.59, 0.59, 21.22], [7.19, 6.93, 21.3], [7.2, 4.49, 22.48], [7.2, 1.31, 22.62], [9.6, 6.3, 23.08], [9.6, 3.12, 23.18], [7.2, 6.95, 24.43], [9.6, 0.73, 24.45], [5.99, 8.57, 3.79], [3.6, 8.56, 3.79], [1.2, 2.85, 5.77], [3.59, 2.84, 5.78], [3.59, 6.66, 7.63], [5.98, 6.66, 7.6], [3.59, 0.91, 9.6], [1.19, 0.94, 9.57], [5.98, 8.51, 13.34], [3.6, 8.48, 13.33], [1.19, 4.74, 15.34], [3.57, 4.75, 15.34], [1.18, 0.92, 17.16], [3.59, 0.91, 17.15], [5.98, 6.64, 19.06], [3.59, 6.65, 19.07], [3.59, 2.83, 20.96], [1.2, 2.83, 20.96], [3.6, 8.56, 22.9], [5.99, 8.56, 22.9], [10.79, 8.57, 3.8], [8.4, 8.57, 3.79], [6.0, 2.83, 5.75], [8.39, 2.84, 5.74], [8.38, 6.67, 7.6], [10.78, 6.67, 7.63], [8.38, 0.93, 9.56], [5.99, 0.89, 9.58], [8.37, 4.77, 11.35], [5.99, 4.76, 11.35], [10.78, 8.43, 13.33], [8.36, 8.45, 13.34], [6.0, 4.72, 15.2], [8.36, 4.71, 15.2], [5.99, 0.93, 17.12], [8.37, 0.94, 17.13], [10.78, 6.64, 19.08], [8.38, 6.64, 19.06], [8.39, 2.83, 20.96], [6.0, 2.83, 20.95], [8.4, 8.56, 22.9], [10.79, 8.56, 22.91], [2.37, 4.39, 11.8]], "top_of_the_easiest_route_A": [[4.8, 6.38, 0.0], [4.8, 3.39, 0.0], [2.4, 5.23, 0.0], [2.4, 8.3, 0.0], [4.8, 8.8, 1.51], [2.4, 2.55, 1.64], [2.4, 2.55, 25.06], [4.8, 8.8, 25.19], [9.6, 6.38, 0.0], [9.6, 3.39, 0.0], [7.2, 5.23, 0.0], [7.2, 8.3, 0.0], [9.6, 8.8, 1.51], [7.2, 2.55, 1.64], [7.2, 2.55, 25.06], [9.6, 8.8, 25.19], [1.2, 1.06, 0.0], [3.6, 1.06, 0.0], [5.97, 4.74, 1.99], [3.63, 4.74, 1.99], [3.63, 4.74, 24.72], [5.97, 4.74, 24.72], [6.0, 1.06, 0.0], [8.4, 1.06, 0.0], [10.77, 4.74, 1.99], [8.43, 4.74, 1.99], [8.43, 4.74, 24.72], [10.77, 4.74, 24.72], [4.8, 0.73, 2.23], [2.39, 6.95, 2.27], [4.8, 3.1, 3.5], [4.8, 6.34, 3.56], [2.4, 1.31, 4.07], [2.4, 4.48, 4.21], [2.39, 6.92, 5.35], [4.81, 0.59, 5.45], [4.8, 5.08, 5.88], [4.81, 8.3, 6.0], [2.37, 1.17, 7.31], [2.39, 4.4, 7.35], [2.4, 8.85, 7.88], [4.81, 2.33, 7.89], [4.85, 4.87, 8.63], [4.82, 8.11, 9.26], [2.78, 3.34, 9.77], [2.68, 6.23, 9.85], [4.84, 2.31, 11.17], [2.35, 8.65, 11.09], [4.82, 6.94, 11.81], [2.4, 0.76, 11.86], [2.17, 3.17, 13.51], [2.31, 6.19, 13.44], [4.74, 4.25, 13.23], [4.78, 1.2, 13.48], [2.36, 0.72, 14.91], [4.7, 6.97, 15.01], [2.32, 8.76, 15.65], [4.7, 2.6, 15.74], [2.33, 6.36, 16.87], [2.3, 3.22, 16.95], [4.75, 8.19, 17.45], [4.71, 5.02, 17.56], [4.75, 2.58, 18.75], [2.34, 8.89, 18.84], [2.36, 4.42, 19.35], [2.35, 1.21, 19.42], [4.77, 8.29, 20.66], [4.75, 5.09, 20.71], [4.78, 0.6, 21.25], [2.37, 6.94, 21.33], [2.39, 4.5, 22.49], [2.38, 1.31, 22.63], [4.8, 6.31, 23.09], [4.78, 3.12, 23.19], [2.39, 6.95, 24.43], [4.8, 0.73, 24.46], [9.61, 0.74, 2.25], [7.22, 6.95, 2.26], [9.6, 3.12, 3.54], [9.61, 6.29, 3.63], [7.22, 1.31, 4.07], [7.21, 4.48, 4.21], [7.22, 6.94, 5.35], [9.61, 0.6, 5.45], [9.62, 5.09, 6.03], [9.61, 8.26, 6.06], [7.26, 1.17, 7.29], [7.23, 4.42, 7.32], [7.24, 8.85, 7.86], [9.62, 2.6, 8.07], [9.65, 5.08, 9.33], [9.61, 8.1, 9.33], [7.03, 3.23, 9.74], [7.03, 6.11, 9.88], [10.04, 2.68, 10.93], [7.17, 8.6, 11.06], [9.54, 6.87, 11.74], [7.14, 0.49, 11.73], [7.06, 2.99, 14.19], [7.15, 6.28, 13.59], [9.34, 4.54, 13.16], [9.56, 1.22, 13.3], [7.16, 0.49, 15.01], [9.59, 7.01, 15.05], [7.19, 8.78, 15.62], [9.53, 2.56, 15.59], [7.13, 6.42, 16.89], [7.13, 3.22, 17.04], [9.54, 8.21, 17.47], [9.53, 5.02, 17.58], [9.55, 2.58, 18.75], [7.14, 8.9, 18.84], [7.16, 4.44, 19.4], [7.16, 1.2, 19.44], [9.57, 8.3, 20.66], [9.56, 5.09, 20.7], [9.58, 0.61, 21.25], [7.17, 6.94, 21.34], [7.18, 4.5, 22.5], [7.18, 1.31, 22.63], [9.6, 6.31, 23.09], [9.58, 3.12, 23.19], [7.2, 6.95, 24.43], [9.6, 0.73, 24.46], [6.01, 8.57, 3.76], [3.61, 8.57, 3.76], [1.21, 2.83, 5.78], [3.6, 2.81, 5.72], [3.61, 6.68, 7.52], [6.03, 6.69, 7.53], [3.58, 0.87, 9.57], [1.2, 0.82, 9.57], [1.49, 4.8, 11.46], [5.98, 8.51, 13.37], [3.54, 8.45, 13.36], [1.1, 4.77, 15.3], [3.47, 4.74, 15.26], [1.14, 0.96, 17.15], [3.53, 0.95, 17.19], [5.94, 6.66, 19.1], [3.55, 6.66, 19.09], [3.57, 2.84, 20.98], [1.17, 2.85, 20.98], [3.59, 8.56, 22.92], [5.98, 8.57, 22.92], [10.8, 8.56, 3.8], [8.41, 8.56, 3.79], [6.01, 2.81, 5.7], [8.41, 2.84, 5.78], [8.42, 6.63, 7.65], [10.82, 6.63, 7.65], [8.43, 0.86, 9.51], [6.03, 0.85, 9.52], [4.81, 4.72, 10.94], [10.75, 8.49, 13.36], [8.38, 8.5, 13.36], [5.91, 4.82, 15.34], [8.31, 4.81, 15.39], [5.94, 0.94, 17.19], [8.35, 0.94, 17.2], [10.74, 6.66, 19.1], [8.35, 6.68, 19.1], [8.37, 2.84, 20.98], [5.97, 2.84, 20.98], [8.39, 8.57, 22.91], [10.78, 8.57, 22.92], [7.93, 2.85, 11.99]]}, "notes_on_the_results": {"doubts": ["For P in place of Cu, with one Cu vacancy, at the boundary: its route along [1-30] passes a form with an atom on another element's site, and such routes weren't sought systematically.", "For P in place of Cu, with one Cu vacancy, in the perfect crystal: its route in any direction passes a form with an atom on another element's site, and such routes weren't sought systematically."]}, "run_times": ["search for forms and paths on the learned potential PET-MAD (167 atoms): 8,846 s on 16 vCPUs (AMD EPYC).", "r²SCAN relaxations of forms, paths and saddles in the DFT code, 24 runs (167 atoms): 12 to 133 s each on one H100.", "force constants on the learned potential PET-MAD, from which DFT's optimiser starts, 19 runs (167 atoms): 61 to 513 s each on 8 vCPUs (AMD EPYC, Intel Xeon).", "search for forms and paths on the learned potential PET-MAD, 19 runs (95 to 167 atoms): 3 to 2,318 s each on 8 vCPUs (AMD EPYC, Intel Xeon).", "r²SCAN single point, with a search for lower electronic states, in the DFT code, 16 runs (167 to 168 atoms): 29 to 40 s each on one H100.", "PBEsol stresses of the perfect crystal, for its lattice, in the DFT code (6 atoms): 51 s on 16 vCPUs (AMD EPYC).", "PBEsol single point, with a search for lower electronic states, in the DFT code, 6 runs (167 to 168 atoms): 17 to 23 s each on one H100.", "RPBE stresses of the perfect crystal, for its lattice, in the DFT code (6 atoms): 49 s on 16 vCPUs (AMD EPYC).", "RPBE single point, with a search for lower electronic states, in the DFT code, 6 runs (167 to 168 atoms): 19 to 23 s each on one H100.", "r²SCAN relaxations of forms, paths and saddles in the DFT code, 7 runs (95 atoms): 49 to 788 s each on 8 vCPUs (AMD EPYC, AMD EPYC 9755).", "r²SCAN single point, with a search for lower electronic states, in the DFT code, 7 runs (95 to 96 atoms): 174 to 568 s each on 8 vCPUs (AMD EPYC, AMD EPYC 9755, Intel Xeon).", "PBEsol single point, with a search for lower electronic states, in the DFT code, 4 runs (95 to 96 atoms): 112 to 212 s each on 8 vCPUs (AMD EPYC, AMD EPYC 9755, Intel Xeon).", "RPBE single point, with a search for lower electronic states, in the DFT code, 4 runs (95 to 96 atoms): 129 to 183 s each on 8 vCPUs (AMD EPYC, Intel Xeon)."]}